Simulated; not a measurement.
{"material": "Pm-3m BaZrO₃(100) on P6₃/mmc BN(0001)", "family": "junctions of semiconductors and insulators", "design": {"substrate": "BN", "film": "BaZrO3", "fit": 1}, "method": "One abrupt interface between two stoichiometric slabs in vacuum, at 0 K, with the film strained to the substrate. Indices are on the axes of each space group's standard setting. Each crystal was relaxed beforehand in r²SCAN+rVV10 in VASP. The learned potential PET-MAD ranked its faces and endings, and with D3 chose the arrangement, and but for magnetic metals and some other magnets set the film's thinning and inner displacements and each slab's far face, which DFT holds as they are. r²SCAN+rVV10 in our DFT code (PAW, 480 eV, dipole correction) relaxed up to 6 Å on each side of the interface, and the same atoms of each slab alone, for up to three pairs of endings. The values are those of the pair with the highest work of separation less the cost of its two cuts, which is the potential's less what the bare slabs gain in DFT. Band edges are those of the unstrained bulk crystals in HSE06, plus any spin–orbit shift from r²SCAN in VASP, lined up by the atoms' potentials in each slab's middle, and followed to the interface along any field there.", "check_against_measurements": {"summary": "The valence offsets were compared with published measurements on 103 pairs, whatever face was measured, and the conduction offsets on 40, many of them derived from measured gaps. They were 0.91 and 0.93 eV off (root mean square). Half of the valence offsets were within 0.38 eV, but 19 missed by over 1 eV, and the worst by 3.9 eV. Sorted afterwards, those with a face that is said to be made neutral by a partly filled plane, or with a warning of a field, did no better than predicting no change, and those with a gap of over 6 eV were about 1.2 eV off. The work and the dipole are unchecked. About a fifth of the library was added after this comparison: most of its magnets, ordered alloys and semimetals, every crystal of over 24 atoms, and those with Pr, Nd or a noble gas.", "properties": {"valence offset": {"bar": "missed, with a mean error in a change of 0.92 eV, against a bar of 0.35 and 1.76 for predicting no change", "least_change_taken_as_resolved": "0.95 eV"}, "conduction offset": {"bar": "missed, with a mean error in a change of 0.70 eV, against a bar of 0.35 and 1.42 for predicting no change", "least_change_taken_as_resolved": "0.95 eV"}}}, "warnings": ["Nothing tests how far the two crystals would react in time, or whether this interface could be grown. Other faces, endings or oxygen contents can give very different values."], "substrate": {"formula": "BN", "space_group": "P6_3/mmc", "lattice_lengths_A": [2.502, 2.502, 6.471], "face": "(0001)", "cells_in_the_ending": 1, "outer_planes_before_relaxing": "BN, BN at 3.2 Å", "on_the_relaxed_bare_face": "each element's outermost atom lies at a depth of 0.0 Å for B and 0.0 Å for N", "hse06_gap_eV": 5.52, "r2scan_rvv10_gap_without_spin_orbit_coupling_eV": 4.72, "spin_orbit_coupling_included": false, "bare_ionisation_energy_eV": 6.58, "bare_electron_affinity_eV": 1.06}, "film": {"formula": "BaZrO3", "space_group": "Pm-3m", "lattice_lengths_A": [4.195, 4.195, 4.195], "face": "(100)", "cells_in_the_ending": 1, "outer_planes_before_relaxing": "ZrO₂, BaO at 2.1 Å", "on_the_relaxed_bare_face": "each element's outermost atom lies at a depth of 0.0 Å for O, 0.1 Å for Zr and 2.0 Å for Ba", "note": "The lattice lengths are the unstrained crystal's, and the bare levels the strained film's.", "hse06_gap_eV": 4.68, "r2scan_rvv10_gap_without_spin_orbit_coupling_eV": 3.74, "spin_orbit_coupling_included": true, "bare_ionisation_energy_eV": 6.54, "bare_electron_affinity_eV": 1.86}, "fit": "3 cells of BaZrO₃(100) on 10 of BN(0001), with [010] along [1-100], in 54.2 Å² and 195 atoms; the film is strained by +3.3% and −0.6% in the plane and −0.4% along its normal", "values": {"valence_offset_eV": 0.4, "conduction_offset_eV": -0.44, "work_of_separation_J_per_m2": 0.48, "shortest_distance_across_A": 2.86, "interface_dipole_eV": 0.35, "alignment": "straddling (type I), with the lower conduction edge in BaZrO₃ and the higher valence edge in BaZrO₃"}, "standard_errors": {}, "definitions": {"valence_offset_eV": "The film's valence edge less the substrate's.", "conduction_offset_eV": "The film's conduction edge less the substrate's.", "work_of_separation_J_per_m2": "The energy to part the interface into two relaxed slabs, with the film still strained.", "shortest_distance_across_A": "The shortest distance between an atom of the substrate and one of the film.", "interface_dipole_eV": "How far joining raises the film's levels against the substrate's, from where a common vacuum level puts them."}, "search": ["the learned potential PET-MAD, with D3's dispersion, relaxed 32 placings of 2 pairs of endings, and has a work of separation of 0.40 J/m² for this one", "BN ends, before relaxing and in one cell of its face, in BN, BN at 3.2 Å", "BaZrO₃ ends, before relaxing and in one cell of its face, in ZrO₂, BaO at 2.1 Å"], "other_endings": ["in the same DFT with BaZrO₃ ending in BaO, ZrO₂ at 2.1 Å, which ranks 0.08 J/m² behind: valence offset +1.59 eV, conduction offset +0.75 eV, dipole −0.09 eV and work of separation 0.39 J/m², with a bare ionisation energy of 4.90 eV for BaZrO₃ and O–B nearest across (its joined cell's furthest atom, of Ba, moved 0.23 Å)"], "bonding": "shortest distance across 2.86 Å (O–B, the film's atom first); contacts within 1.17 times their covalent radii and 0.7 Å of both atoms' shortest: Zr–N 1.8 per nm² at 2.87 Å", "structure": {"cell_A": [[0.0, 4.334, 0.0], [-12.511, 0.0, 0.0], [0.0, 0.0, 51.84]], "symbols": "B N B N B N B N B N B N B N B N B N B N B N B N B N B N B N B N B N B N B N B N B N B N B N B N B N B N B N B N B N B N B N B N B N B N B N B N B N B N B N B N B N B N B N B N B N B N B N B N B N B N B N B N B N B N B N B N B N B N B N B N Ba O Zr O O Ba O Zr O O Ba O Zr O O Ba O Zr O O Ba O Zr O O Ba O Zr O O Ba O Zr O O Ba O Zr O O Ba O Zr O O Ba O Zr O O Ba O Zr O O Ba O Zr O O Ba O Zr O O Ba O Zr O O Ba O Zr O O", "substrate_atoms": 120, "positions_from_the_learned_potential_A": [[-9.99, 1.44, 6.78], [-8.74, 0.72, 6.78], [-8.77, 0.71, 10.1], [-10.02, 1.44, 10.1], [-10.01, 1.44, 13.47], [-8.76, 0.72, 13.47], [-8.76, 0.72, 16.71], [-10.01, 1.44, 16.71], [-10.01, 1.44, 20.06], [-8.75, 0.72, 20.06], [-8.77, 0.71, 23.38], [-10.02, 1.43, 23.3], [-11.24, 3.61, 6.78], [-9.99, 2.89, 6.78], [-10.02, 2.88, 10.1], [-11.27, 3.6, 10.1], [-11.26, 3.61, 13.47], [-10.01, 2.89, 13.47], [-10.01, 2.89, 16.71], [-11.26, 3.61, 16.71], [-11.26, 3.61, 20.06], [-10.01, 2.89, 20.07], [-10.02, 2.88, 23.3], [-11.27, 3.6, 23.29], [-7.49, 1.44, 6.78], [-6.24, 0.72, 6.78], [-6.27, 0.71, 10.1], [-7.52, 1.44, 10.1], [-7.51, 1.44, 13.47], [-6.26, 0.72, 13.47], [-6.26, 0.72, 16.71], [-7.51, 1.44, 16.71], [-7.5, 1.44, 20.07], [-6.25, 0.72, 20.06], [-6.26, 0.71, 23.38], [-7.51, 1.43, 23.39], [-8.74, 3.61, 6.78], [-7.49, 2.89, 6.78], [-7.52, 2.88, 10.1], [-8.77, 3.6, 10.1], [-8.76, 3.61, 13.47], [-7.51, 2.89, 13.47], [-7.51, 2.89, 16.71], [-8.76, 3.61, 16.71], [-8.75, 3.61, 20.07], [-7.5, 2.89, 20.07], [-7.51, 2.87, 23.43], [-8.77, 3.6, 23.41], [-4.99, 1.44, 6.78], [-3.74, 0.72, 6.78], [-3.76, 0.71, 10.1], [-5.01, 1.44, 10.1], [-5.0, 1.44, 13.47], [-3.75, 0.72, 13.47], [-3.75, 0.72, 16.71], [-5.0, 1.44, 16.71], [-5.0, 1.44, 20.06], [-3.75, 0.72, 20.06], [-3.76, 0.71, 23.31], [-5.01, 1.43, 23.3], [-6.24, 3.61, 6.78], [-4.99, 2.89, 6.78], [-5.01, 2.88, 10.1], [-6.27, 3.6, 10.1], [-6.26, 3.61, 13.47], [-5.0, 2.89, 13.47], [-5.0, 2.89, 16.71], [-6.26, 3.61, 16.71], [-6.25, 3.61, 20.06], [-5.0, 2.89, 20.06], [-5.0, 2.87, 23.3], [-6.26, 3.6, 23.43], [-2.49, 1.44, 6.78], [-1.23, 0.72, 6.78], [-1.26, 0.71, 10.1], [-2.51, 1.44, 10.1], [-2.5, 1.44, 13.47], [-1.25, 0.72, 13.47], [-1.25, 0.72, 16.71], [-2.5, 1.44, 16.71], [-2.5, 1.44, 20.06], [-1.25, 0.72, 20.06], [-1.26, 0.71, 23.46], [-2.51, 1.43, 23.37], [-3.74, 3.61, 6.78], [-2.49, 2.89, 6.78], [-2.51, 2.88, 10.1], [-3.76, 3.6, 10.1], [-3.75, 3.61, 13.47], [-2.5, 2.89, 13.47], [-2.5, 2.89, 16.71], [-3.75, 3.61, 16.71], [-3.75, 3.61, 20.06], [-2.5, 2.89, 20.06], [-2.52, 2.87, 23.4], [-3.76, 3.6, 23.27], [-12.49, 1.44, 6.78], [-11.24, 0.72, 6.78], [-11.27, 0.71, 10.1], [-0.01, 1.44, 10.1], [0.0, 1.44, 13.47], [-11.26, 0.72, 13.47], [-11.26, 0.72, 16.71], [0.0, 1.44, 16.71], [-12.51, 1.44, 20.06], [-11.26, 0.72, 20.06], [-11.27, 0.71, 23.33], [-0.01, 1.43, 23.38], [-1.23, 3.61, 6.78], [-12.49, 2.89, 6.78], [-0.01, 2.88, 10.1], [-1.26, 3.6, 10.1], [-1.25, 3.61, 13.47], [0.0, 2.89, 13.47], [0.0, 2.89, 16.71], [-1.25, 3.61, 16.71], [-1.25, 3.61, 20.06], [-12.51, 2.89, 20.06], [-12.51, 2.87, 23.41], [-1.26, 3.59, 23.56], [-11.72, 0.94, 44.89], [-9.66, 3.09, 45.06], [-9.64, 3.11, 43.04], [-9.65, 0.93, 43.02], [-11.73, 3.09, 42.99], [-11.73, 0.94, 40.87], [-9.65, 3.1, 40.89], [-9.65, 3.1, 38.82], [-9.65, 0.94, 38.82], [-11.73, 3.1, 38.82], [-11.73, 0.94, 36.73], [-9.65, 3.1, 36.73], [-9.65, 3.1, 34.64], [-9.65, 0.94, 34.64], [-11.73, 3.1, 34.64], [-11.73, 0.94, 32.55], [-9.65, 3.1, 32.55], [-9.65, 3.12, 30.49], [-9.64, 0.92, 30.5], [-11.73, 3.08, 30.49], [-11.74, 0.98, 28.3], [-9.65, 3.06, 28.39], [-9.65, 3.16, 26.42], [-9.64, 0.86, 26.45], [-11.73, 3.04, 26.36], [-7.55, 0.94, 44.89], [-5.49, 3.09, 45.06], [-5.47, 3.11, 43.04], [-5.47, 0.93, 43.02], [-7.56, 3.09, 42.99], [-7.56, 0.94, 40.87], [-5.48, 3.1, 40.89], [-5.48, 3.1, 38.82], [-5.48, 0.94, 38.82], [-7.56, 3.1, 38.82], [-7.56, 0.94, 36.73], [-5.48, 3.1, 36.73], [-5.48, 3.1, 34.64], [-5.48, 0.94, 34.64], [-7.56, 3.1, 34.64], [-7.56, 0.94, 32.55], [-5.48, 3.1, 32.55], [-5.48, 3.12, 30.49], [-5.48, 0.92, 30.5], [-7.56, 3.08, 30.48], [-7.56, 0.97, 28.3], [-5.47, 3.06, 28.39], [-5.48, 3.17, 26.42], [-5.48, 0.86, 26.45], [-7.56, 3.03, 26.37], [-3.38, 0.94, 44.89], [-1.32, 3.09, 45.06], [-1.3, 3.11, 43.04], [-1.3, 0.93, 43.02], [-3.39, 3.09, 42.99], [-3.39, 0.94, 40.87], [-1.31, 3.1, 40.89], [-1.31, 3.1, 38.82], [-1.31, 0.94, 38.82], [-3.39, 3.1, 38.82], [-3.39, 0.94, 36.73], [-1.31, 3.1, 36.73], [-1.31, 3.1, 34.64], [-1.31, 0.94, 34.64], [-3.39, 3.1, 34.64], [-3.39, 0.94, 32.55], [-1.31, 3.1, 32.55], [-1.31, 3.12, 30.49], [-1.3, 0.92, 30.5], [-3.39, 3.08, 30.49], [-3.39, 0.98, 28.29], [-1.31, 3.09, 28.39], [-1.31, 3.19, 26.41], [-1.3, 0.89, 26.44], [-3.39, 3.05, 26.36]], "relaxed_positions_A": [[-9.99, 1.44, 6.78], [-8.74, 0.72, 6.78], [-8.77, 0.71, 10.1], [-10.02, 1.44, 10.1], [-10.01, 1.44, 13.47], [-8.76, 0.72, 13.47], [-8.76, 0.72, 16.71], [-10.01, 1.44, 16.71], [-10.01, 1.44, 20.03], [-8.76, 0.72, 20.03], [-8.78, 0.7, 23.4], [-10.02, 1.42, 23.28], [-11.24, 3.61, 6.78], [-9.99, 2.89, 6.78], [-10.02, 2.88, 10.1], [-11.27, 3.6, 10.1], [-11.26, 3.61, 13.47], [-10.01, 2.89, 13.47], [-10.01, 2.89, 16.71], [-11.26, 3.61, 16.71], [-11.26, 3.61, 20.03], [-10.01, 2.88, 20.03], [-10.03, 2.86, 23.27], [-11.28, 3.58, 23.25], [-7.49, 1.44, 6.78], [-6.24, 0.72, 6.78], [-6.27, 0.71, 10.1], [-7.52, 1.44, 10.1], [-7.51, 1.44, 13.47], [-6.26, 0.72, 13.47], [-6.26, 0.72, 16.71], [-7.51, 1.44, 16.71], [-7.51, 1.44, 20.03], [-6.26, 0.72, 20.03], [-6.27, 0.7, 23.41], [-7.52, 1.41, 23.42], [-8.74, 3.61, 6.78], [-7.49, 2.89, 6.78], [-7.52, 2.88, 10.1], [-8.77, 3.6, 10.1], [-8.76, 3.61, 13.47], [-7.51, 2.89, 13.47], [-7.51, 2.89, 16.71], [-8.76, 3.61, 16.71], [-8.76, 3.61, 20.03], [-7.51, 2.88, 20.04], [-7.52, 2.85, 23.47], [-8.78, 3.58, 23.43], [-4.99, 1.44, 6.78], [-3.74, 0.72, 6.78], [-3.76, 0.71, 10.1], [-5.01, 1.44, 10.1], [-5.0, 1.44, 13.47], [-3.75, 0.72, 13.47], [-3.75, 0.72, 16.71], [-5.0, 1.44, 16.71], [-5.0, 1.44, 20.03], [-3.75, 0.72, 20.02], [-3.77, 0.69, 23.29], [-5.02, 1.41, 23.28], [-6.24, 3.61, 6.78], [-4.99, 2.89, 6.78], [-5.01, 2.88, 10.1], [-6.27, 3.6, 10.1], [-6.26, 3.61, 13.47], [-5.0, 2.89, 13.47], [-5.0, 2.89, 16.71], [-6.26, 3.61, 16.71], [-6.26, 3.61, 20.03], [-5.01, 2.88, 20.03], [-5.01, 2.85, 23.28], [-6.26, 3.58, 23.45], [-2.49, 1.44, 6.78], [-1.23, 0.72, 6.78], [-1.26, 0.71, 10.1], [-2.51, 1.44, 10.1], [-2.5, 1.44, 13.47], [-1.25, 0.72, 13.47], [-1.25, 0.72, 16.71], [-2.5, 1.44, 16.71], [-2.5, 1.44, 20.02], [-1.25, 0.72, 20.02], [-1.27, 0.7, 23.43], [-2.52, 1.41, 23.33], [-3.74, 3.61, 6.78], [-2.49, 2.89, 6.78], [-2.51, 2.88, 10.1], [-3.76, 3.6, 10.1], [-3.75, 3.61, 13.47], [-2.5, 2.89, 13.47], [-2.5, 2.89, 16.71], [-3.75, 3.61, 16.71], [-3.75, 3.61, 20.02], [-2.5, 2.88, 20.02], [-2.53, 2.85, 23.36], [-3.77, 3.58, 23.24], [-12.49, 1.44, 6.78], [-11.24, 0.72, 6.78], [-11.27, 0.71, 10.1], [-0.01, 1.44, 10.1], [0.0, 1.44, 13.47], [-11.26, 0.72, 13.47], [-11.26, 0.72, 16.71], [0.0, 1.44, 16.71], [-12.51, 1.44, 20.02], [-11.26, 0.72, 20.02], [-11.28, 0.69, 23.3], [-0.01, 1.41, 23.34], [-1.23, 3.61, 6.78], [-12.49, 2.89, 6.78], [-0.01, 2.88, 10.1], [-1.26, 3.6, 10.1], [-1.25, 3.61, 13.47], [0.0, 2.89, 13.47], [0.0, 2.89, 16.71], [-1.25, 3.61, 16.71], [-1.25, 3.61, 20.02], [-12.51, 2.88, 20.02], [-12.52, 2.85, 23.37], [-1.27, 3.57, 23.51], [-11.73, 0.95, 44.84], [-9.66, 3.1, 45.01], [-9.65, 3.12, 42.99], [-9.65, 0.94, 42.97], [-11.74, 3.1, 42.95], [-11.74, 0.95, 40.82], [-9.65, 3.11, 40.85], [-9.65, 3.11, 38.77], [-9.65, 0.95, 38.77], [-11.74, 3.11, 38.77], [-11.74, 0.95, 36.68], [-9.65, 3.11, 36.68], [-9.65, 3.11, 34.59], [-9.65, 0.95, 34.59], [-11.74, 3.11, 34.59], [-11.74, 0.95, 32.51], [-9.65, 3.11, 32.51], [-9.65, 3.13, 30.45], [-9.65, 0.94, 30.45], [-11.74, 3.1, 30.43], [-11.74, 0.98, 28.26], [-9.66, 3.09, 28.34], [-9.65, 3.17, 26.37], [-9.64, 0.88, 26.39], [-11.74, 3.06, 26.29], [-7.56, 0.95, 44.84], [-5.49, 3.1, 45.01], [-5.48, 3.12, 42.99], [-5.48, 0.94, 42.97], [-7.57, 3.1, 42.95], [-7.57, 0.95, 40.82], [-5.48, 3.11, 40.85], [-5.48, 3.11, 38.77], [-5.48, 0.95, 38.77], [-7.57, 3.11, 38.77], [-7.57, 0.95, 36.68], [-5.48, 3.11, 36.68], [-5.48, 3.11, 34.59], [-5.48, 0.95, 34.59], [-7.57, 3.11, 34.59], [-7.57, 0.95, 32.51], [-5.48, 3.11, 32.51], [-5.48, 3.13, 30.45], [-5.48, 0.94, 30.45], [-7.57, 3.1, 30.42], [-7.57, 0.98, 28.27], [-5.47, 3.09, 28.34], [-5.49, 3.17, 26.37], [-5.49, 0.89, 26.39], [-7.57, 3.05, 26.32], [-3.39, 0.95, 44.84], [-1.32, 3.1, 45.01], [-1.31, 3.12, 42.99], [-1.31, 0.94, 42.97], [-3.39, 3.1, 42.95], [-3.4, 0.95, 40.82], [-1.31, 3.11, 40.85], [-1.31, 3.11, 38.77], [-1.31, 0.95, 38.77], [-3.4, 3.11, 38.77], [-3.4, 0.95, 36.68], [-1.31, 3.11, 36.68], [-1.31, 3.11, 34.59], [-1.31, 0.95, 34.59], [-3.4, 3.11, 34.59], [-3.4, 0.95, 32.51], [-1.31, 3.11, 32.51], [-1.31, 3.13, 30.44], [-1.31, 0.94, 30.44], [-3.4, 3.1, 30.43], [-3.39, 0.98, 28.25], [-1.31, 3.1, 28.33], [-1.31, 3.18, 26.35], [-1.31, 0.9, 26.38], [-3.39, 3.06, 26.29]], "largest_force_eV_per_A": 0.04}, "run_times": ["structure search with the learned potential PET-MAD and D3 (195 atoms): 772 s on 16 vCPUs (AMD EPYC).", "r²SCAN+rVV10 potentials and edges of a bulk crystal in our DFT code, 2 runs (4 to 5 atoms): 3 to 5 s each on 16 vCPUs (AMD EPYC).", "HSE06 band edges of a bulk crystal in our DFT code, 2 runs (4 to 5 atoms): 4 to 5 s each on 16 vCPUs (AMD EPYC).", "r²SCAN+rVV10 relaxation of a slab in our DFT code, 5 runs (75 to 195 atoms): 54 to 510 s each on 16 vCPUs (AMD EPYC, Intel Xeon).", "r²SCAN+rVV10 single point of a slab in our DFT code, 5 runs (75 to 195 atoms): 32 to 192 s each on 16 vCPUs (AMD EPYC, Intel Xeon)."]}